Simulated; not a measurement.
{"series": "Zn in place of Nb at the dislocations of Nb", "what_changes": "the dislocation", "about": "These values are gathered from the members' own records, and the series may have further members that aren't given here. A pair of members is compared in the methods that have both. The methods disagree on it if two put it in opposite orders, each by more than any stated margin, and it's otherwise too close to tell if one is within that margin. Signs are counted likewise. A percentage is null where the mean size is within the margin. Agreement between methods doesn't show that they're right.", "quantities": [{"quantity": "the binding energy at the best place found, in eV (positive for attraction)", "methods_and_checks": ["Plane-wave PAW DFT, on periodic arrays of dislocations 1 to 4 nm apart. PBEsol relaxed the structures, or RPBE those of Fe, Co and Ni, and the other methods are single points. This kind of calculation narrowly missed its check against measurements. r²SCAN gave 9 of 13 bindings within a factor of 1.5 (median error 18%), while H in Al, N in Fe, O in Ta and Ag in Al were 36 to 70% too weak. Differences between like cases had 13 of 16 signs right, but a median error of 53%, where 50% was allowed. That covers only the hosts Al, Fe, Ni, Cu, Ag, Ta and W."], "members": [{"member": "1/2⟨111⟩ edge dislocation", "PBEsol": 0.44, "r²SCAN": 0.44, "RPBE": 0.39}, {"member": "1/2⟨111⟩ screw dislocation", "PBEsol": 0.1, "r²SCAN": 0.12, "RPBE": 0.12}, {"member": "1/2⟨111⟩ 71° mixed dislocation", "PBEsol": 0.41, "r²SCAN": 0.43, "RPBE": 0.39}], "agreement": {"margin": 0.03, "all methods": {"on_each_member's_sign": {"agree": 3, "disagree": 0}, "on_each_pair's_order": {"agree": 2, "disagree": 0, "too_close_to_tell": 1}}, "r²SCAN against PBEsol": {"on_each_member's_sign": {"agree": 3, "disagree": 0}, "on_each_pair's_order": {"agree": 2, "disagree": 0, "too_close_to_tell": 1}, "mean_difference": 0.0133, "mean_absolute_difference_as_percent_of_the_mean_size": 4.2, "mean_absolute_difference_in_changes_between_members_as_percent_of_their_mean_size": 5.9}, "RPBE against PBEsol": {"on_each_member's_sign": {"agree": 3, "disagree": 0}, "on_each_pair's_order": {"agree": 2, "disagree": 0, "too_close_to_tell": 1}, "mean_difference": -0.0167, "mean_absolute_difference_as_percent_of_the_mean_size": 9.5, "mean_absolute_difference_in_changes_between_members_as_percent_of_their_mean_size": 20.6}}}]}